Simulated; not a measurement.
{"formula": "Fr2ScTe3", "space_group": "Cmcm", "property": "plasma frequency and Fermi velocity", "method": {"name": "r²SCAN+rVV10", "program": "The DFT code and BoltzTraP2 26.3.1", "known_error": "In our tests on 28 metals, its plasma frequencies missed the measured ones by 13% in the median and were mostly too high, most of all in the magnets Fe and FeSn, at 1.7 and 2.6 times the measured."}, "notes": ["BoltzTraP2 interpolated the bands from 186 irreducible k-points. The sums over the Fermi surface are at 300 K, without spin–orbit coupling. The plasma frequency is Drude's, unscreened. All electrons are taken to have one mean free path λ, which isn't calculated. Correlations that make electrons heavier are left out.", "The remaining notes are on the crystal's structure and ground state.", "Nearly all the compounds of Fr from which the hull is built are copies of like elements' compounds, so a missing competing phase is likelier than usual."], "caution": "Some of these results are doubtful; see the notes after them.", "values": {"plasma_frequency_eV": 2.69, "rms_fermi_velocity_1e5_m_per_s": 11.4, "resistivity_times_mean_free_path_1e-16_ohm_m2": 77.0, "lowest_plasma_frequency_eV": 0.01, "highest_plasma_frequency_eV": 4.66, "resistivity_times_mean_free_path_along_best_axis_1e-16_ohm_m2": 25.7, "resistivity_times_mean_free_path_along_worst_axis_1e-16_ohm_m2": null}, "structure": {"cell": {"a": 14.69, "b": 10.83, "c": 6.696}, "sites": [["Fr", "8g", 0.1459, 0.1606, 0.25], ["Sc", "4c", 0, 0.5991, 0.25], ["Te", "4c", 0, 0.8488, 0.25], ["Te", "8e", 0.3575, 0, 0]], "relaxed_in": "r²SCAN+rVV10", "starting_structure": "a guess, made by putting other elements into another crystal's structure, with its cell estimated from like compounds, by learned potentials and a fit to DFT's volumes"}, "ground_state": {"method": "r²SCAN+rVV10", "program": "dft", "energy_above_hull_meV_per_atom": 35, "magnetic_order": "none"}, "notes_on_the_results": {"notes": ["The plasma frequency is 4.66 eV along c, 0.08 along b and 0.01 along a, with a root mean square of 2.69. On their own k-mesh, these sums have 0.095 states per eV and atom at the Fermi level.", "The resistivity times λ is 25.7 × 10⁻¹⁶ Ω m² along c, 82000 along b and over 100000 along a, with a harmonic mean of 77.0. A product of over 999 isn't given as a value, since it is only rough, and the k-mesh's noise can make it far too low.", "A plasma frequency under 0.2 eV may be mostly the k-mesh's noise.", "Its free electrons move almost only along one direction. Such a metal often opens a gap by a Peierls distortion, which needs a larger cell or less symmetry than the relaxation allows."]}, "run_times": {"this_property": ["r²SCAN+rVV10 single point with band energies, 5 runs (12 atoms, 90 k-points): from 20 s (bands at 75 k-points) to 98 s (bands at 320 k-points) on 16 vCPUs, summing to 5.5 min.", "BoltzTraP2, band interpolation and Boltzmann transport, 3 runs (12 atoms, 2 bands): from 2 s (36 irreducible k-points) to 2 s (186 irreducible k-points) on 4 vCPUs (Intel Xeon), summing to 6 s.", "Together these used 89 vCPU-minutes."]}}